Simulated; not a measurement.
{"series": "Adsorption of Pt(MeCp)Me3 on monoclinic ZrO₂(-111)", "what_changes": "how the surface is ended", "about": "These values are gathered from the members' own records, and the series may have further members that aren't given here. A pair of members is compared in the methods that have both. The methods disagree on it if two put it in opposite orders, each by more than any stated margin, and it's otherwise too close to tell if one is within that margin. Signs are counted likewise. A percentage is null where the mean size is within the margin. Agreement between methods doesn't show that they're right.", "quantities": [{"quantity": "adsorption energy, in eV", "methods_and_checks": ["Plane-wave PAW DFT, with one adsorbate in a periodic slab's cell. A learned potential proposed the poses, r²SCAN+rVV10 relaxed the best, and the other functionals took its lowest structure, which they relaxed again on metals and left as it was elsewhere, so another form may be lower in them. Each value is for the lowest structure found in which the adsorbate stays whole, counted from the clean slab and the free adsorbate, and is negative for binding. A member that reacted in every start, or in effect in its lowest structure, is missing. Reactions weren't searched for and no barrier was calculated, so a member with no remark on a lower product may be only metastable too. Members can also differ in their cell, as each one's coverage shows, and unlike surfaces in their slab's thickness and in how fully they're ended."], "members": [{"member": "bare monoclinic ZrO₂(-111)", "note": "0.8 per nm²; H partly bonded to the surface's Zr at 2.50 Å; its class is unchecked against measurements", "r²SCAN+rVV10": -1.09, "rev-vdW-DF2": -0.84, "RPBE-D3": -0.95, "HSE06-D3": -1.31, "ωB97M-V": -1.18}, {"member": "fluorinated monoclinic ZrO₂(-111), with 18.0 F per nm²", "note": "0.8 per nm²; H partly bonded to the surface's Zr at 2.53 Å, with 1 Zr–F bond of the slab opened; counted from a metastable form of the clean slab; its class is unchecked against measurements", "r²SCAN+rVV10": -0.76, "rev-vdW-DF2": -0.58, "RPBE-D3": -0.66, "HSE06-D3": -0.96, "ωB97M-V": -0.8}, {"member": "hydroxylated monoclinic ZrO₂(-111), with 4.5 bridging OH per nm²", "note": "0.8 per nm²; C bonded to the surface's Zr at 2.87 Å; its class is unchecked against measurements", "r²SCAN+rVV10": -0.93, "rev-vdW-DF2": -0.76, "RPBE-D3": -0.85, "HSE06-D3": -1.1, "ωB97M-V": -1.0}], "agreement": {"margin": 0.05, "all methods": {"on_each_member's_sign": {"agree": 3, "disagree": 0}, "on_each_pair's_order": {"agree": 3, "disagree": 0}}, "rev-vdW-DF2 against r²SCAN+rVV10": {"on_each_member's_sign": {"agree": 3, "disagree": 0}, "on_each_pair's_order": {"agree": 3, "disagree": 0}, "mean_difference": 0.2, "mean_absolute_difference_as_percent_of_the_mean_size": 21.6, "mean_absolute_difference_in_changes_between_members_as_percent_of_their_mean_size": 24.2}, "RPBE-D3 against r²SCAN+rVV10": {"on_each_member's_sign": {"agree": 3, "disagree": 0}, "on_each_pair's_order": {"agree": 3, "disagree": 0}, "mean_difference": 0.107, "mean_absolute_difference_as_percent_of_the_mean_size": 11.5, "mean_absolute_difference_in_changes_between_members_as_percent_of_their_mean_size": 18.2}, "HSE06-D3 against r²SCAN+rVV10": {"on_each_member's_sign": {"agree": 3, "disagree": 0}, "on_each_pair's_order": {"agree": 3, "disagree": 0}, "mean_difference": -0.197, "mean_absolute_difference_as_percent_of_the_mean_size": 21.2, "mean_absolute_difference_in_changes_between_members_as_percent_of_their_mean_size": 15.2}, "ωB97M-V against r²SCAN+rVV10": {"on_each_member's_sign": {"agree": 3, "disagree": 0}, "on_each_pair's_order": {"agree": 3, "disagree": 0}, "mean_difference": -0.0667, "mean_absolute_difference_as_percent_of_the_mean_size": 7.2, "mean_absolute_difference_in_changes_between_members_as_percent_of_their_mean_size": 15.2}}}]}